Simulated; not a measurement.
{"property": "the segregation of a surface solute to a step, and its effect on the step's energy", "crystal": "fcc Cu", "terrace": "(111)", "step": "the B step (close-packed, with a triangular microfacet)", "guest": "In", "series": ["Solutes at the B step (close-packed, with a triangular microfacet) on Cu(111), by the guest", "In as a solute at steps, by the surface and its step"], "method": "Plane-wave PAW DFT in VASP 6.6.1, in r²SCAN+rVV10, PBEsol and RPBE, with the datasets Cu and In_d (made for PBE), a cutoff of 400 eV and 0.3 eV of first-order Methfessel–Paxton smearing, from which the energies are extrapolated to none. In rVV10, b is 11.95. PBEsol relaxed the atoms, keeping their symmetry, until no force passed 0.017 eV/Å, with rough real-space projectors and 8 k-points in the whole zone. Each method's energy is a single point on that structure, stretched to the method's own bulk lattice, on 40 k-points in PBEsol and as dense a mesh in the others. The runs have no spin. There is no spin–orbit, zero-point or thermal term. No reconstruction was tried, though some real faces and edges have one. The slab is a (332) vicinal face of 81 atoms, about 5 layers thick with its lowest 39 atoms held, whose terraces are 11.7 Å wide. It has one guest in each 7.6 Å along the steps. The k-mesh is about 1.4 times as dense each way as our usual one. All sites share that cell and k-mesh, and the single points have a dipole correction.", "definitions": "The guest took the place of one Cu atom in the top layer: in the terrace's middle, in the step's edge, or in its foot, which is the lower terrace's first bare row. It was also added against the step, where the next row would begin, and in each sort of hollow in the terrace's middle. Those slabs have one more Cu atom, which is counted at the bulk metal's energy, as if it came from a kink. Deeper sites, kinks and pairs of guests weren't tried, and any of them may lie lower. The binding is the lowest energy in the terrace's middle less the lowest at the step, so a positive one means that the guest gathers at steps. The ratio of occupancies is the Boltzmann factor of that alone, for dilute guests in equilibrium. The change in the step's energy is for moving one guest from the terraces to each 7.6 Å of step. Distances are PBEsol's, with the edge and the terrace's plane taken at the unrelaxed sites, and neighbours' coordinates are along the step, across it towards the lower terrace, and up from the terrace. A change in the work function is from the clean slab's, is converged only to about 0.04 eV, and is left out where a run's density hadn't settled enough for that.", "known_errors": "This method missed our check against 30 observations of whether a guest gathers at steps, which asked it to beat always guessing steps. The sign of r²SCAN+rVV10's binding was right in 27 of the 29 that it was run on, and PBEsol's and RPBE's in 28 of 30, exactly as many as by that guess. Every wrong sign was that of a binding within about 0.06 eV of zero, and r²SCAN+rVV10's for Fe in Pt compared unlike magnetic states. The test is weak: only two of the observed guests stay on terraces, several were seen as rows and not as single atoms, and it doesn't test the binding's size. Those counts are for our usual k-mesh. On a denser one, r²SCAN+rVV10's binding of S on Cu(100) goes from just under zero to 0.02 eV, which makes that sign wrong too. The cell's size is the largest numerical error that we found. In PBEsol tests of guests on Cu, Mo and Ru, terraces about 1.5 times as wide moved the binding by 0.01 to 0.12 eV, which is 5 to 40% of those over 0.1 eV. From five to seven layers, that of Cu in Mo ranged from 0.30 to 0.35 eV. From five to eight, that of In in Cu fell from 0.13 to 0.09 eV, though on a denser k-mesh only from 0.11 to 0.10. Denser meshes moved four guests' bindings by at most 0.02 eV (17%), but that of S on a thinner slab of Cu(100) from 0.03 to 0.06 eV. For 40 guests on Cu and Ag that we chose for their sensitivity to the mesh, one 1.4 times as dense each way as our usual one moved the bindings by a median of 0.03 eV and by at most 0.05 eV, and those over 0.1 eV by 4 to 30%. On Al, a mesh 1.7 times as dense each way as our usual one moved them by up to 0.05 eV, which took that of Ag from 0.25 to 0.20 eV (20%). Relaxing in each method moved those of In and O on Cu, which have no spin, by under 0.01 eV (5%). In r²SCAN+rVV10 it lowered that of Mo in Cu, whose moment differs between methods, by 0.03 eV (19%). Randomly moved starts found no lower site in four cases.", "binding_to_the_step_eV": {"r²SCAN+rVV10": 0.13, "PBEsol": 0.13, "RPBE": 0.1}, "agreement": "The methods agree on its sign, and their range is 29% of their mean.", "energies_relative_to_that_in_the_terrace_eV": {"in the edge": {"r²SCAN+rVV10": -0.13, "PBEsol": -0.13, "RPBE": -0.1}, "in the foot": {"r²SCAN+rVV10": 0.79, "PBEsol": 0.72, "RPBE": 0.62}, "added against the step": {"r²SCAN+rVV10": 0.09, "PBEsol": 0.1, "RPBE": 0.07}, "added on the terrace": {"r²SCAN+rVV10": 0.62, "PBEsol": 0.64, "RPBE": 0.4}}, "lowest_at_the_step": {"r²SCAN+rVV10": "in the edge", "PBEsol": "in the edge", "RPBE": "in the edge"}, "check_of_the_k_mesh": "On the relaxations' mesh, which is about 2.1 times as coarse each way, PBEsol's binding changes by -154 meV (118%), and its energies relative to the terrace by up to 154 meV.", "log10_of_the_ratio_of_the_best_step_site's_occupancy_to_the_best_terrace_site's": {"25 °C": {"r²SCAN+rVV10": 2.2, "PBEsol": 2.2, "RPBE": 1.6}, "200 °C": {"r²SCAN+rVV10": 1.4, "PBEsol": 1.4, "RPBE": 1.0}, "400 °C": {"r²SCAN+rVV10": 1.0, "PBEsol": 1.0, "RPBE": 0.7}}, "change_in_the_step's_energy_at_this_coverage_meV_per_ang": {"r²SCAN+rVV10": -17, "PBEsol": -17, "RPBE": -12}, "clean_step_energy_from_thicker_slabs_meV_per_ang": {"r²SCAN+rVV10": 125, "PBEsol": 119, "RPBE": 84}, "sites": [{"site": 1, "place": "in the terrace", "nearest_atoms": "6 Cu of the terrace at 2.63 Å and 3 Cu beneath the surface at 3.03 to 3.04 Å", "above_the_terrace's_plane_ang": 0.58, "energy_relative_to_that_in_the_terrace_eV": {"r²SCAN+rVV10": 0.0, "PBEsol": 0.0, "RPBE": 0.0}, "neighbours_from_the_guest_ang": ["Cu 2.56 -0.01 -0.62", "Cu -2.56 -0.01 -0.62", "Cu 1.28 -2.22 -0.59", "Cu -1.28 -2.22 -0.59", "Cu 1.28 2.21 -0.63", "Cu -1.28 2.21 -0.63", "Cu 1.26 0.70 -2.67", "Cu -1.26 0.70 -2.67", "Cu 0.00 -1.48 -2.65"]}, {"site": 2, "place": "in the edge", "nearest_atoms": "2 Cu of the edge at 2.60 Å, 2 Cu of the foot at 2.73 Å, 2 Cu of the terrace at 2.73 Å and 1 Cu beneath the surface at 2.87 Å", "beyond_the_edge_ang": 0.15, "above_the_edge_ang": 0.26, "energy_relative_to_that_in_the_terrace_eV": {"r²SCAN+rVV10": -0.13, "PBEsol": -0.13, "RPBE": -0.1}, "neighbours_from_the_guest_ang": ["Cu 2.56 -0.25 -0.39", "Cu -2.56 -0.25 -0.39", "Cu -1.27 0.64 -2.33", "Cu 1.27 0.64 -2.33", "Cu -1.27 -2.39 -0.33", "Cu 1.27 -2.39 -0.33", "Cu 0.00 -1.60 -2.38"]}, {"site": 3, "place": "in the foot", "nearest_atoms": "2 Cu of the terrace at 2.55 Å, 2 Cu of the edge at 2.56 Å, 2 Cu of the foot at 2.58 Å and 5 Cu beneath the surface at 2.70 to 2.82 Å", "beyond_the_edge_ang": 0.91, "above_the_edge_ang": -1.83, "energy_relative_to_that_in_the_terrace_eV": {"r²SCAN+rVV10": 0.79, "PBEsol": 0.72, "RPBE": 0.62}, "change_in_the_work_function_eV": {"PBEsol": 0.03}, "neighbours_from_the_guest_ang": ["Cu 1.32 2.17 -0.27", "Cu -1.32 2.17 -0.27", "Cu 1.33 -1.14 1.87", "Cu -1.33 -1.14 1.87", "Cu 2.57 -0.11 -0.18", "Cu -2.57 -0.11 -0.18", "Cu 1.28 0.55 -2.31", "Cu -1.28 0.55 -2.31", "Cu 1.28 -2.40 -0.26", "Cu -1.28 -2.40 -0.26", "Cu 0.00 -1.64 -2.30"]}, {"site": 4, "place": "added against the step", "nearest_atoms": "2 Cu of the terrace at 2.66 Å, 2 Cu of the edge at 2.70 Å and 1 Cu of the foot at 2.74 Å", "beyond_the_edge_ang": 2.28, "above_the_edge_ang": 0.15, "energy_relative_to_that_in_the_terrace_eV": {"r²SCAN+rVV10": 0.09, "PBEsol": 0.1, "RPBE": 0.07}, "neighbours_from_the_guest_ang": ["Cu -1.28 0.69 -2.23", "Cu 1.28 0.69 -2.23", "Cu -1.26 -2.38 -0.23", "Cu 1.26 -2.38 -0.23", "Cu 0.00 -1.54 -2.27"]}, {"site": 5, "place": "added on the terrace, in an hcp hollow", "nearest_atoms": "3 Cu of the terrace at 2.66 to 2.68 Å", "above_the_terrace's_plane_ang": 2.17, "energy_relative_to_that_in_the_terrace_eV": {"r²SCAN+rVV10": 0.62, "PBEsol": 0.64, "RPBE": 0.4}, "change_in_the_work_function_eV": {"PBEsol": -0.38}, "neighbours_from_the_guest_ang": ["Cu -1.29 -0.71 -2.21", "Cu 1.29 -0.71 -2.21", "Cu 0.00 1.49 -2.23"]}, {"site": 6, "place": "added on the terrace, in an fcc hollow", "nearest_atoms": "3 Cu of the terrace at 2.65 to 2.66 Å", "above_the_terrace's_plane_ang": 2.15, "energy_above_this_place's_lowest_in_the_relaxations_eV": {"PBEsol": 0.0}}], "clean_slab_in_PBEsol": {"work_function_eV": 4.75, "atom_of_the_terrace": {"neighbours_within_3.0_ang": 9, "filled_d_states'_centre_relative_to_the_Fermi_level_eV": -2.59}, "atom_of_the_foot": {"neighbours_within_3.0_ang": 11, "filled_d_states'_centre_relative_to_the_Fermi_level_eV": -2.82}, "atom_of_the_edge": {"neighbours_within_3.0_ang": 7, "filled_d_states'_centre_relative_to_the_Fermi_level_eV": -2.44}}, "bulk_lattices_ang": {"r²SCAN+rVV10": {"a": 3.571}, "PBEsol": {"a": 3.57}, "RPBE": {"a": 3.677}}, "doubts": ["Some of these results are doubtful; see the notes after them."], "notes_on_the_results": {"doubts": ["The binding is unusually sensitive to the k-mesh."]}, "run_times": ["r²SCAN+rVV10 fit of a bulk lattice, in VASP (1 atoms): 269 s on 16 vCPUs (AMD EPYC).", "PBEsol fit of a bulk lattice, in VASP (1 atoms): 50 s on 16 vCPUs (AMD EPYC).", "RPBE fit of a bulk lattice, in VASP (1 atoms): 55 s on 16 vCPUs (AMD EPYC).", "PBEsol relaxation of a slab, in VASP (27 atoms): 444 s on 16 vCPUs (AMD EPYC).", "PBEsol relaxation of a slab, in VASP, 6 runs (81 to 82 atoms): 786 to 1,244 s each on 32 vCPUs (AMD EPYC).", "PBEsol single point of a slab, in VASP, 6 runs (81 to 82 atoms): 1,315 to 1,981 s each on 32 vCPUs (AMD EPYC, Intel Xeon).", "r²SCAN+rVV10 single point of a slab, in VASP, 5 runs (81 to 82 atoms): 2,184 to 3,486 s each on 32 vCPUs (AMD EPYC, Intel Xeon).", "RPBE single point of a slab, in VASP, 5 runs (81 to 82 atoms): 937 to 2,381 s each on 32 vCPUs (AMD EPYC, Intel Xeon)."]}